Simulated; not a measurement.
{"formula": "Y11Mg9Pd4", "space_group": "Cmmm", "property": "magnetic ground state among collinear orders", "method": {"name": "r²SCAN", "program": "dft", "known_error": "On metals with no moment on V to Ni or in an f shell in our tests, it told rightly whether a magnet has a net moment or is an antiferromagnet in 4 of 7, gave moments to 7 of 18 that have no magnetic order, and made weak magnets' moments several times too large. Its competing phases and elements may have used any of our builds. Put on one zero, their energies agreed within 0.13 meV per atom in nine of ten, but about one magnetic run in fifty ended in another state."}, "notes": ["The moments are spins alone, and a site's is that within a sphere whose radius is about 0.4 of its atom's shortest bond.", "A label such as Y1 counts that element's sites, in the structure's order."], "caution": "Some of these results are doubtful; see the notes after them.", "structure": {"cell": {"a": 14.793, "b": 22.47, "c": 3.675}, "sites": [["Y", "2a", 0, 0, 0], ["Y", "4g", 0.3083, 0, 0], ["Y", "4i", 0, 0.1573, 0], ["Y", "4i", 0, 0.3715, 0], ["Y", "8p", 0.246, 0.1692, 0], ["Mg", "2c", 0.5, 0, 0.5], ["Mg", "8q", 0.1057, 0.2606, 0.5], ["Mg", "8q", 0.1459, 0.0711, 0.5], ["Pd", "8q", 0.1491, 0.4, 0.5]], "relaxed_in": "r²SCAN", "starting_structure": "a guess, made by putting other elements into another crystal's structure, and relaxing or resizing it with learned potentials"}, "values": {"magnetic_order": "ferromagnetic", "kind_of_order_is_decided_in_this_method": false, "net_moment_μB_per_formula_unit": 1.05, "magnetisation_T": 0.02, "site_moments_μB": {"Y1": 0.2, "Y3": 0.1}, "spin_polarisation_at_fermi_level_percent": -1, "list_of_orders": [{"order": "spins opposed in half of the Y1–Y1 pairs at 13.45 Å", "energy_meV_per_magnetic_atom": -0.2}, {"order": "parallel spins", "energy_meV_per_magnetic_atom": 0}, {"order": "spins opposed in all of the Y1–Y1 pairs at 13.45 Å", "energy_meV_per_magnetic_atom": 4.3}, {"order": "no moments", "energy_meV_per_magnetic_atom": 19.4}]}, "ground_state": {"method": "r²SCAN", "program": "dft", "energy_above_hull_meV_per_atom": 0}, "notes_on_the_results": {"notes": ["By their coarse meshes of k-points, the list's energies can be several meV off.", "The polarisation is averaged over about 0.1 eV, and is negative since it favours the minority spin.", "The magnetic order is undecided, since the lowest states are too close to rank with confidence. One of them has opposed spins and no net moment, and the values are for another. DFT often gives a metal weak moments that the real one lacks, so this one's may not be real.", "No state is clearly lower than this one, of those found from nine collinear starts. The list's distances and energies, per magnetic atom, are from rougher runs with fewer k-points, on the structure relaxed from parallel spins. With the full k-points, and relaxed only where that promised a gain, the best other state lies 0.7 meV per magnetic atom lower. That is so slight that parallel spins are shown by convention. Most of the moment lies outside the spheres of the atoms that count as magnetic, so these energies aren't couplings between those atoms' spins. The atoms that count as magnetic here are 1/11 of the Y."]}}